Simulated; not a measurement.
{"series": "Adsorption of water and the alcohols, ROH, on bare AlN(10-10)", "what_changes": "the group R", "about": "These values are gathered from the members' own records, and the series may have further members that aren't given here. A pair of members is compared in the methods that have both. The methods disagree on it if two put it in opposite orders, each by more than any stated margin, and it's otherwise too close to tell if one is within that margin. Signs are counted likewise. A percentage is null where the mean size is within the margin. Agreement between methods doesn't show that they're right.", "quantities": [{"quantity": "adsorption energy, in eV", "methods_and_checks": ["Plane-wave PAW DFT, with one adsorbate in a periodic slab's cell. A learned potential proposed the poses, r²SCAN+rVV10 relaxed the best, and the other functionals took its lowest structure, which they relaxed again on metals and left as it was elsewhere, so another form may be lower in them. Each value is for the lowest structure found in which the adsorbate stays whole, counted from the clean slab and the free adsorbate, and is negative for binding. A member that reacted in every start, or in effect in its lowest structure, is missing. Reactions weren't searched for and no barrier was calculated, so a member with no remark on a lower product may be only metastable too. Members can also differ in their cell, as each one's coverage shows, and unlike surfaces in their slab's thickness and in how fully they're ended."], "members": [{"member": "MeOH", "note": "1.1 per nm²; O bonded to the surface's Al at 1.90 Å; the search also met a lower product of a reaction, at -3.13 eV in r²SCAN+rVV10; its class is unchecked against measurements", "r²SCAN+rVV10": -1.63, "rev-vdW-DF2": -1.48, "RPBE-D3": -1.37, "HSE06-D3": -1.61, "ωB97M-V": -1.63}, {"member": "EtOH", "note": "1.1 per nm²; O bonded to the surface's Al at 1.90 Å; the search also met a lower product of a reaction, at -3.30 eV in r²SCAN+rVV10; its class is unchecked against measurements", "r²SCAN+rVV10": -1.75, "rev-vdW-DF2": -1.59, "RPBE-D3": -1.51, "HSE06-D3": -1.76, "ωB97M-V": -1.77}, {"member": "iPrOH", "note": "1.1 per nm²; O bonded to the surface's Al at 1.89 Å; the search also met a lower product of a reaction, at -3.32 eV in r²SCAN+rVV10; its class is unchecked against measurements", "r²SCAN+rVV10": -1.79, "rev-vdW-DF2": -1.63, "RPBE-D3": -1.56, "HSE06-D3": -1.82, "ωB97M-V": -1.82}], "agreement": {"margin": 0.05, "all methods": {"on_each_member's_sign": {"agree": 3, "disagree": 0}, "on_each_pair's_order": {"agree": 2, "disagree": 0, "too_close_to_tell": 1}}, "rev-vdW-DF2 against r²SCAN+rVV10": {"on_each_member's_sign": {"agree": 3, "disagree": 0}, "on_each_pair's_order": {"agree": 2, "disagree": 0, "too_close_to_tell": 1}, "mean_difference": 0.157, "mean_absolute_difference_as_percent_of_the_mean_size": 9.1, "mean_absolute_difference_in_changes_between_members_as_percent_of_their_mean_size": 6.3}, "RPBE-D3 against r²SCAN+rVV10": {"on_each_member's_sign": {"agree": 3, "disagree": 0}, "on_each_pair's_order": {"agree": 2, "disagree": 0, "too_close_to_tell": 1}, "mean_difference": 0.243, "mean_absolute_difference_as_percent_of_the_mean_size": 14.1, "mean_absolute_difference_in_changes_between_members_as_percent_of_their_mean_size": 18.7}, "HSE06-D3 against r²SCAN+rVV10": {"on_each_member's_sign": {"agree": 3, "disagree": 0}, "on_each_pair's_order": {"agree": 2, "disagree": 0, "too_close_to_tell": 1}, "mean_difference": -0.00667, "mean_absolute_difference_as_percent_of_the_mean_size": 1.2, "mean_absolute_difference_in_changes_between_members_as_percent_of_their_mean_size": 31.2}, "ωB97M-V against r²SCAN+rVV10": {"on_each_member's_sign": {"agree": 3, "disagree": 0}, "on_each_pair's_order": {"agree": 2, "disagree": 0, "too_close_to_tell": 1}, "mean_difference": -0.0167, "mean_absolute_difference_as_percent_of_the_mean_size": 1.0, "mean_absolute_difference_in_changes_between_members_as_percent_of_their_mean_size": 18.8}}}]}